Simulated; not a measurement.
{"reaction": "Si(OCH3)4 + PH3 → CH3OSi(OCH3)(PH2)OCH3 + CH3OH", "what": "Protolysis in the gas: the PH2 of PH3 takes the place of CH3O on Si, and that leaves with its H.", "about": "One reaction of two uncharged molecules in the gas. The first is a precursor for atomic layer or chemical vapour deposition, a fragment of one or the product of its earlier exchanges, and the other a co-reactant, etchant, by-product or radical that it may meet. Such reactions run where doses overlap, and are only analogues of those on a surface. The reaction was listed by rule, so the same pair may react faster in another way, and its molecules may never have been made. Each is taken as a monomer, though some, such as BH3 and many of Al's, dimerise. Formulas show which atoms are joined, and no multiple bonds.", "method": {"program": "PySCF 2.15.1, in Gaussian basis sets with density fitting. Elements beyond Kr have scalar-relativistic core potentials, and lighter ones no relativity.", "search": "The learned potential OrbMol-v2 searched each molecule's shapes, conformers and spins. It sought the path from random guesses with the bonds half made, and by drawing the free molecules together, and followed each saddle down on both sides. Isomers of one complex are taken to interconvert freely.", "structures": "The lowest few forms of each molecule and the lowest path's saddles were relaxed in ωB97X-D3(BJ), in def2-TZVP with def2-SVP on C and H. So were that path's intermediates, and the reactants' complex and the deepest one where the potential binds them by over 34 kJ/mol, in one whole spin. That functional also gave the harmonic vibrations (by finite differences), the dipoles, the Mayer bond orders and the Hirshfeld charges, whose free atoms are spherical, spin-restricted Hartree–Fock ones.", "energies": "Single points on those structures in def2-TZVPD, with no counterpoise correction. ωB97M-V is the main method, and each molecule has the spin that is lowest in it. Open shells are unrestricted, and so is a singlet saddle, pair's complex or molecule with a partly filled d shell, where ωB97X-D3(BJ) finds that lower. Those states were tested for stability only in that functional, from which the others start. The d⁰ molecules of Cr, Ru and Os were tested too, unless a doubt says otherwise, but are taken as open shells only where all four functionals prefer that by 8 kJ/mol or more, since exact exchange favours it. Other singlet molecules are restricted and untested. r²SCAN has no exact exchange, and usually puts barriers too low. Spin–orbit coupling is left out, but for the levels of free O, OH and halogen atoms, which are from separate first-order PBE0 runs in our DFT code.", "CCSD(T)": "On restricted Hartree–Fock orbitals with a frozen core, in def2-TZVPP, plus MP2's change on going to def2-QZVPP. It isn't extrapolated to a complete basis. Transition metals' outer s and p shells, and the d shells of Ga to Br and In to I, are correlated in these valence bases with no counterpoise correction, which overbinds their saddles and complexes (by up to 26 kJ/mol, or 39%, in a few tests in MP2).", "thermal_terms": "Ideal gases at 1 bar, of rigid rotors with unscaled harmonic vibrations, each in one conformer. The entropy of modes under about 100 cm⁻¹ is damped by Grimme's formula. All the methods share these terms.", "rates": "Transition-state theory from the free reactants over each saddle, with Eckart's tunnelling. That is in series with their meeting, as hard spheres 5 Å across, and with the products' parting, by detailed balance with such a meeting (or for a single product, with its falling apart at kT/h). They're forward rates, in the limit of high pressure, with any complex in a steady state. An error of 10 kJ/mol changes one eightfold at 300 °C. The shared entropies' error can be tenfold too, and isn't in the spread."}, "known_errors": ["Against measurements on small molecules, ωB97M-V missed three of our five marks. Its reaction enthalpies are off by 7 kJ/mol on average (8%) in 27 cases with no transition metal, which passed, and by 20 (24%) in 14 with one, which missed. Its 16 rates of abstraction are off threefold on average, which passed. Its 12 other rates are off twentyfold, and their changes between like cases by 106%, which missed. The worst are its only two of transition metals: Ti(NMe2)4 with NH3 is ten million times too slow, for no known reason, and Fe(CO)4 with H2, which changes spin, 20,000 times too fast. Its 20 activation energies are off by 7 kJ/mol (42%), which missed. In that order CCSD(T), which lacks that Ti case, is off by 6%, 16%, elevenfold, eightfold and 21%. Four more cases have no calculated rate. Nearly all the rates are of silanes and germanes, and none is of Mo, W, Ru, Rh or Ir, nor of an exchange between centres, a silylation, an addition to an oxo or a transfer of O.", "In 47 random cases with a rate, most of them small, a separate search from other random starts gave one over ten times higher in 1 (2%), by 300,000 times, and over ten times lower in 2.", "DFT refines only the potential's lowest saddle for a stage, unless that fails. "], "molecules": {"Si(OCH3)4": {"spin": "singlet", "reacting_bonds": ["Si–O 1.63 Å, order 1.21"], "charges_e": ["Si +0.55"], "dipole_D": 0.01, "symmetry_number": 2}, "PH3": {"spin": "singlet", "reacting_bonds": ["H–P 1.42 Å, order 0.98"], "dipole_D": 0.72, "symmetry_number": 3}, "CH3OSi(OCH3)(PH2)OCH3": {"spin": "singlet", "reacting_bonds": ["Si–P 2.23 Å, order 1.08"], "charges_e": ["Si +0.45"], "dipole_D": 1.52, "symmetry_number": 1}, "CH3OH": {"spin": "singlet", "reacting_bonds": ["H–O 0.96 Å, order 0.98"], "dipole_D": 1.78, "symmetry_number": 1}}, "reaction_enthalpy_at_298_K_kJ_mol": {"ωB97M-V": 107.9, "PW6B95-D3(BJ)": 102.2, "PBE0-D3(BJ)": 91.9, "r²SCAN-D4": 103.7, "CCSD(T)": 107.9, "range": "16.0 kJ/mol, 16% of their mean size", "signs": "agree"}, "of_which_zero_point_kJ_mol": 5.9, "reaction_entropy_at_298_K_J_mol_K": 28.1, "ωB97M-V_reaction_free_energy_at_1_bar_kJ_mol": {"100 °C": 97.0, "200 °C": 93.5, "300 °C": 89.8, "400 °C": 86.1}, "paths": [{"whole_spin": "singlet", "tries": 176, "path": "The lowest found. A lower one may exist.", "stages": [{"saddle_between": "the reactants' complex and the products' complex, by descents on the potential, whose saddle is like this one", "imaginary_mode_cm-1": "395i", "enthalpy_over_the_free_reactants_at_298_K_kJ_mol": {"ωB97M-V": 207.6, "PW6B95-D3(BJ)": 202.1, "PBE0-D3(BJ)": 191.3, "r²SCAN-D4": 195.7, "range": "16.3 kJ/mol, 8% of their mean size", "signs": "agree"}, "of_which_zero_point_kJ_mol": 5.4, "entropy_at_298_K_J_mol_K": -160.4, "parting": ["Si–O 1.79 Å, order 0.75", "H–P 1.97 Å, order 0.34"], "forming": ["Si–P 2.80 Å, order 0.49", "H–O 1.05 Å, order 0.65"], "charge_on_the_first_reactants_atoms_e": 0.16, "structure_Å": "C 0.00 0.00 0.00; H 1.02 -0.32 0.25; H -0.46 -0.78 -0.63; H -0.58 0.10 0.93; O -0.02 1.26 -0.65; Si 1.05 1.95 -1.67; O 2.64 1.96 -1.34; C 3.67 1.00 -1.36; H 3.43 0.12 -0.75; H 4.58 1.48 -0.97; H 3.87 0.66 -2.39; O 0.52 2.07 -3.38; C -0.69 2.74 -3.79; H -0.78 2.61 -4.88; H -1.56 2.30 -3.28; H -0.59 3.80 -3.53; O 0.67 3.54 -1.45; C 0.84 4.16 -0.19; H 0.49 5.20 -0.27; H 0.26 3.65 0.59; H 1.91 4.18 0.10; P 1.38 -0.60 -2.77; H 0.13 -1.01 -3.31; H 0.64 1.04 -3.56; H 2.04 -0.56 -4.03"}]}], "rates": {"°C": [100, 200, 300, 400], "log10_rate_constant_cm3_per_molecule_and_s": {"ωB97M-V": [-43.7, -37.3, -33.1, -30.0], "PW6B95-D3(BJ)": [-43.0, -36.7, -32.6, -29.6], "PBE0-D3(BJ)": [-41.4, -35.5, -31.6, -28.8], "r²SCAN-D4": [-42.1, -36.0, -32.0, -29.1], "range": [2.3, 1.8, 1.5, 1.2]}, "ωB97M-V_log10_chance_per_collision": [-34.3, -28.0, -23.8, -20.8], "ωB97M-V_limited_at_300_°C_by": "a saddle", "ωB97M-V_tunnelling_factor_at_the_highest_saddle": [1.1, 1.1, 1.0, 1.0]}, "run_times": ["search over shapes, conformers and spins, with the learned potential OrbMol-v2, 4 runs (4 to 21 atoms): 12 to 131 s each on 4 vCPUs (AMD EPYC, Intel Xeon).", "ωB97X-D3(BJ) relaxations and vibrations, and single points in four functionals, in PySCF, 2 runs (19 to 21 atoms): 1,137 to 1,217 s each on 8 vCPUs (AMD EPYC).", "ωB97X-D3(BJ) relaxations and vibrations, and single points in four functionals, in PySCF, 2 runs (4 to 6 atoms): 21 to 31 s each on 4 vCPUs (AMD EPYC).", "search for a reaction's path, with the learned potential OrbMol-v2, 2 runs (25 atoms): 1,099 to 1,243 s each on 16 vCPUs (AMD EPYC).", "ωB97X-D3(BJ) saddle search and vibrations, and single points in four functionals, in PySCF (25 atoms): 1,573 s on 16 vCPUs (AMD EPYC).", "CCSD(T) in a triple-zeta basis, and MP2 in that and a quadruple-zeta one, in PySCF, 2 runs (19 to 21 atoms): 2,927 to 3,160 s each on 32 vCPUs (AMD EPYC).", "CCSD(T) in a triple-zeta basis, and MP2 in that and a quadruple-zeta one, in PySCF, 2 runs (4 to 6 atoms): 7 to 21 s each on 4 vCPUs (AMD EPYC)."]}